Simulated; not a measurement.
{"material": "Fm-3m BaO(100) on Pnma Ba₃GeO(010)", "family": "junctions of semiconductors and insulators", "design": {"substrate": "Ba3GeO", "film": "BaO", "fit": 1}, "method": "One abrupt interface between two stoichiometric slabs in vacuum, at 0 K, with the film strained to the substrate. The bulk runs that line the slabs up are on that build too, but HSE06's edges are from an earlier one, and keep the places that they have there against the middle of r²SCAN+rVV10's gap. Indices are on the axes of each space group's standard setting. Each crystal was relaxed beforehand in r²SCAN+rVV10 in VASP. The learned potential PET-MAD ranked its faces and endings, and with D3 chose the arrangement, and but for magnetic metals and some other magnets set the film's thinning and inner displacements and each slab's far face, which DFT holds as they are. On earlier builds of our DFT code (PAW, 480 eV, dipole correction), r²SCAN+rVV10 first relaxed up to 6 Å on each side of the interface, and the same atoms of each slab alone, for up to three pairs of endings. The values are those of the pair with the highest work of separation less the cost of its two cuts, which is the potential's less what the bare slabs gain in DFT. Band edges are those of the unstrained bulk crystals in HSE06, plus any spin–orbit shift, lined up by the atoms' potentials in each slab's middle, and followed to the interface along any field there. The spin–orbit shifts of Ba₃GeO and BaO are from r²SCAN in VASP. For Ba₃GeO, VASP's first run ended with a residual of over 0.02 in its density, so the shifts are a second's, which left the kinetic energy's density unmixed.", "check_against_measurements": {"summary": "The valence offsets were compared with published measurements on 103 pairs, whatever face was measured, and the conduction offsets on 40, many of them derived from measured gaps. They were 0.91 and 0.93 eV off (root mean square). Half of the valence offsets were within 0.38 eV, but 19 missed by over 1 eV, and the worst by 3.9 eV. Sorted afterwards, those with a face that is said to be made neutral by a partly filled plane, or with a warning of a field, did no better than predicting no change, and those with a gap of over 6 eV were about 1.2 eV off. The work and the dipole are unchecked. About a fifth of the library was added after this comparison: most of its magnets, ordered alloys and semimetals, every crystal of over 24 atoms, and those with Pr, Nd or a noble gas.", "properties": {"valence offset": {"bar": "missed, with a mean error in a change of 0.92 eV, against a bar of 0.35 and 1.76 for predicting no change", "least_change_taken_as_resolved": "0.95 eV"}, "conduction offset": {"bar": "missed, with a mean error in a change of 0.70 eV, against a bar of 0.35 and 1.42 for predicting no change", "least_change_taken_as_resolved": "0.95 eV"}}}, "known_limit": "Our DFT code often warns that a k-mesh, which is shifted off Γ, lacks the crystal's symmetry. For 107 bulk crystals with that warning, the HSE06 gaps were within 0.1 eV of VASP's. Its effect on the slabs is untested.", "warnings": ["Nothing tests how far the two crystals would react in time, or whether this interface could be grown. Other faces, endings or oxygen contents can give very different values."], "caution": "Some of these results are doubtful; see the notes after them.", "substrate": {"formula": "Ba3GeO", "space_group": "Pnma", "lattice_lengths_A": [7.586, 10.701, 7.507], "face": "(010)", "cells_in_the_ending": 1, "outer_planes_before_relaxing": "O, Ba₂ at 0.4 Å, Ba₂Ge₂ at 2.7 Å (the cut goes through a plane of O₂, and leaves it partly filled, with O)", "on_the_relaxed_bare_face": "each element's outermost atom lies at a depth of 0.0 Å for O, 0.1 Å for Ba and 2.3 Å for Ge", "hse06_gap_eV": 0.58, "r2scan_rvv10_gap_without_spin_orbit_coupling_eV": 0.47, "spin_orbit_coupling_included": true, "bare_ionisation_energy_eV": 1.96, "bare_electron_affinity_eV": 1.38}, "film": {"formula": "BaO", "space_group": "Fm-3m", "lattice_lengths_A": [5.516, 5.516, 5.516], "face": "(100)", "cells_in_the_ending": 1, "outer_planes_before_relaxing": "BaO, BaO at 2.8 Å", "on_the_relaxed_bare_face": "each element's outermost atom lies at a depth of 0.0 Å for Ba and 0.2 Å for O", "note": "The lattice lengths are the unstrained crystal's, and the bare levels the strained film's.", "hse06_gap_eV": 3.23, "r2scan_rvv10_gap_without_spin_orbit_coupling_eV": 2.27, "spin_orbit_coupling_included": true, "bare_ionisation_energy_eV": 3.74, "bare_electron_affinity_eV": 0.51}, "fit": "4 cells of BaO(100) on 1 of Ba₃GeO(010), with [01-1] along [001], in 57.0 Å² and 106 atoms; the film is strained by −2.8% and −3.8% in the plane and +2.6% along its normal", "values": {"valence_offset_eV": -2.42, "conduction_offset_eV": 0.23, "work_of_separation_J_per_m2": 0.64, "shortest_distance_across_A": 2.54, "interface_dipole_eV": -0.63, "alignment": "straddling (type I), with the lower conduction edge in Ba₃GeO and the higher valence edge in Ba₃GeO"}, "standard_errors": {}, "definitions": {"valence_offset_eV": "The film's valence edge less the substrate's.", "conduction_offset_eV": "The film's conduction edge less the substrate's.", "work_of_separation_J_per_m2": "The energy to part the interface into two relaxed slabs, with the film still strained.", "shortest_distance_across_A": "The shortest distance between an atom of the substrate and one of the film.", "interface_dipole_eV": "How far joining raises the film's levels against the substrate's, from where a common vacuum level puts them."}, "search": ["the learned potential PET-MAD, with D3's dispersion, relaxed 32 placings, and has a work of separation of 0.62 J/m² for this one", "Ba₃GeO ends, before relaxing and in one cell of its face, in O, Ba₂ at 0.4 Å, Ba₂Ge₂ at 2.7 Å (the cut goes through a plane of O₂, and leaves it partly filled, with O)", "BaO ends, before relaxing and in one cell of its face, in BaO, BaO at 2.8 Å"], "other_endings": [], "bonding": "shortest distance across 2.54 Å (Ba–O, the film's atom first); contacts within 1.17 times their covalent radii and 0.7 Å of both atoms' shortest: Ba–O 1.8 per nm² at 2.54 Å, O–Ba 3.5 per nm² at 2.71–2.72 Å", "structure": {"cell_A": [[7.507, 0.0, 0.0], [0.0, 7.586, 0.0], [0.0, 0.0, 60.48]], "symbols": "O Ba Ba Ba Ba Ge Ge Ba Ba O O Ba Ba Ba Ba Ge Ge Ba Ba O O Ba Ba Ba Ba Ge Ge Ba Ba O O Ba Ba Ba Ba Ge Ge Ba Ba O O Ba Ba Ba Ba Ge Ge Ba Ba O Ba O Ba O Ba O Ba O Ba O Ba O Ba O Ba O Ba O Ba O Ba O Ba O Ba O Ba O Ba O Ba O Ba O Ba O Ba O Ba O Ba O Ba O Ba O Ba O Ba O Ba O Ba O Ba O", "substrate_atoms": 50, "positions_from_the_learned_potential_A": [[4.15, 3.68, 7.43], [5.69, 5.38, 7.6], [5.2, 1.67, 7.49], [0.66, 0.15, 9.75], [2.91, 3.92, 9.57], [7.21, 3.42, 9.72], [3.86, 7.31, 9.82], [5.33, 1.65, 11.98], [5.84, 5.4, 11.95], [0.06, 7.57, 12.31], [3.68, 3.78, 12.4], [2.14, 5.96, 12.8], [1.61, 2.16, 12.8], [6.97, 7.48, 15.07], [4.3, 3.69, 15.07], [0.07, 4.03, 15.07], [3.68, 0.24, 15.07], [1.61, 2.16, 17.34], [2.14, 5.96, 17.34], [3.75, 3.79, 17.75], [0.0, 0.0, 17.75], [5.9, 5.42, 18.15], [5.36, 1.63, 18.15], [0.54, 0.11, 20.42], [3.21, 3.9, 20.42], [7.44, 3.56, 20.42], [3.82, 7.35, 20.42], [5.36, 1.63, 22.69], [5.9, 5.42, 22.69], [0.0, 0.0, 23.1], [3.75, 3.79, 23.1], [2.14, 5.96, 23.5], [1.61, 2.16, 23.5], [6.97, 7.48, 25.77], [4.3, 3.69, 25.77], [0.07, 4.03, 25.77], [3.68, 0.24, 25.77], [1.61, 2.16, 28.04], [2.14, 5.96, 28.04], [3.7, 3.78, 28.42], [0.05, 7.58, 28.51], [5.84, 5.4, 28.9], [5.32, 1.64, 28.87], [0.66, 0.14, 31.07], [2.92, 3.93, 31.27], [7.28, 3.46, 31.1], [3.8, 7.3, 31.03], [5.34, 1.7, 33.2], [5.67, 5.46, 33.24], [4.07, 3.7, 33.44], [3.58, 7.34, 53.05], [1.7, 5.44, 52.87], [1.7, 5.45, 50.24], [3.57, 7.35, 50.3], [3.58, 7.34, 47.39], [1.7, 5.45, 47.39], [1.7, 5.45, 44.56], [3.58, 7.34, 44.56], [3.58, 7.34, 41.73], [1.7, 5.45, 41.73], [1.72, 5.42, 38.93], [3.6, 7.33, 38.65], [7.38, 7.36, 36.28], [1.66, 5.45, 36.32], [7.33, 7.34, 53.05], [5.45, 5.44, 52.87], [5.45, 5.45, 50.24], [7.33, 7.35, 50.3], [7.33, 7.34, 47.39], [5.45, 5.45, 47.39], [5.45, 5.45, 44.56], [7.33, 7.34, 44.56], [7.33, 7.34, 41.73], [5.45, 5.45, 41.73], [5.44, 5.43, 38.85], [7.32, 7.36, 38.89], [3.46, 7.34, 35.97], [5.52, 5.51, 35.88], [3.58, 3.55, 53.05], [1.7, 1.65, 52.87], [1.7, 1.65, 50.24], [3.57, 3.55, 50.3], [3.58, 3.55, 47.39], [1.7, 1.65, 47.39], [1.7, 1.65, 44.56], [3.58, 3.55, 44.56], [3.58, 3.55, 41.73], [1.7, 1.65, 41.73], [1.73, 1.67, 38.94], [3.62, 3.56, 38.96], [7.43, 3.53, 36.0], [1.73, 1.67, 36.32], [7.33, 3.55, 53.05], [5.45, 1.65, 52.87], [5.45, 1.65, 50.24], [7.33, 3.55, 50.3], [7.33, 3.55, 47.39], [5.45, 1.65, 47.39], [5.45, 1.65, 44.56], [7.33, 3.55, 44.56], [7.33, 3.55, 41.73], [5.45, 1.65, 41.73], [5.43, 1.67, 38.87], [7.29, 3.53, 38.66], [3.52, 3.59, 35.96], [5.46, 1.6, 35.82]], "relaxed_positions_A": [[4.15, 3.68, 7.43], [5.69, 5.38, 7.6], [5.2, 1.67, 7.49], [0.66, 0.15, 9.75], [2.91, 3.92, 9.57], [7.21, 3.42, 9.72], [3.86, 7.31, 9.82], [5.33, 1.65, 11.98], [5.84, 5.4, 11.95], [0.06, 7.57, 12.31], [3.68, 3.78, 12.4], [2.14, 5.96, 12.8], [1.61, 2.16, 12.8], [6.97, 7.48, 15.07], [4.3, 3.69, 15.07], [0.07, 4.03, 15.07], [3.68, 0.24, 15.07], [1.61, 2.16, 17.34], [2.14, 5.96, 17.34], [3.75, 3.79, 17.75], [0.0, 0.0, 17.75], [5.9, 5.42, 18.15], [5.36, 1.63, 18.15], [0.54, 0.11, 20.42], [3.21, 3.9, 20.42], [7.44, 3.56, 20.42], [3.82, 7.35, 20.42], [5.36, 1.63, 22.69], [5.9, 5.42, 22.69], [0.0, 0.0, 23.1], [3.75, 3.79, 23.1], [2.14, 5.96, 23.5], [1.61, 2.16, 23.5], [6.97, 7.48, 25.77], [4.3, 3.69, 25.77], [0.07, 4.03, 25.77], [3.68, 0.24, 25.77], [1.61, 2.16, 28.04], [2.14, 5.96, 28.04], [3.71, 3.79, 28.43], [0.06, 7.59, 28.54], [5.82, 5.44, 28.88], [5.37, 1.69, 28.85], [0.65, 0.06, 31.07], [2.94, 3.85, 31.23], [7.25, 3.53, 31.13], [3.82, 7.36, 31.02], [5.36, 1.72, 33.23], [5.58, 5.51, 33.24], [4.07, 3.7, 33.47], [3.58, 7.36, 53.07], [1.7, 5.46, 52.89], [1.7, 5.47, 50.25], [3.57, 7.37, 50.32], [3.57, 7.37, 47.41], [1.7, 5.47, 47.41], [1.7, 5.47, 44.58], [3.57, 7.37, 44.58], [3.57, 7.37, 41.75], [1.7, 5.47, 41.75], [1.71, 5.45, 38.95], [3.59, 7.35, 38.71], [7.38, 7.38, 36.23], [1.66, 5.48, 36.38], [7.33, 7.36, 53.07], [5.45, 5.46, 52.89], [5.45, 5.47, 50.25], [7.33, 7.37, 50.32], [7.33, 7.37, 47.41], [5.45, 5.47, 47.41], [5.45, 5.47, 44.58], [7.33, 7.37, 44.58], [7.33, 7.37, 41.75], [5.45, 5.47, 41.75], [5.44, 5.46, 38.84], [7.31, 7.38, 38.88], [3.47, 7.36, 36.01], [5.5, 5.52, 35.96], [3.58, 3.57, 53.07], [1.7, 1.67, 52.89], [1.7, 1.68, 50.25], [3.57, 3.58, 50.32], [3.57, 3.57, 47.41], [1.7, 1.68, 47.41], [1.7, 1.68, 44.58], [3.57, 3.57, 44.58], [3.57, 3.57, 41.75], [1.7, 1.68, 41.75], [1.72, 1.7, 38.95], [3.62, 3.58, 39.03], [7.41, 3.56, 36.01], [1.71, 1.68, 36.38], [7.33, 3.57, 53.07], [5.45, 1.67, 52.89], [5.45, 1.68, 50.25], [7.33, 3.58, 50.32], [7.33, 3.57, 47.41], [5.45, 1.68, 47.41], [5.45, 1.68, 44.58], [7.33, 3.57, 44.58], [7.33, 3.57, 41.75], [5.45, 1.68, 41.75], [5.42, 1.69, 38.84], [7.3, 3.56, 38.71], [3.49, 3.6, 35.95], [5.46, 1.63, 35.94]], "largest_force_eV_per_A": 0.054}, "notes_on_the_results": {"warnings": ["Ba₃GeO's bare levels, and so the dipole, are those of its partly filled plane, and may be far from a real surface's. So may the line-up, where the crystals hardly bond."]}, "run_times": ["structure search with the learned potential PET-MAD and D3 (106 atoms): 98 s on 16 vCPUs (AMD EPYC).", "r²SCAN+rVV10 potentials and edges of a bulk crystal in our DFT code, 2 runs (2 to 20 atoms): 4 to 20 s each on 16 vCPUs (AMD EPYC, Intel Xeon).", "HSE06 band edges of a bulk crystal in our DFT code (20 atoms): 7 s on 60 vCPUs (AMD EPYC).", "HSE06 band edges of a bulk crystal in our DFT code (2 atoms): 5 s on 16 vCPUs (AMD EPYC).", "r²SCAN+rVV10 relaxation of a slab in our DFT code (106 atoms): 1,220 s on 16 vCPUs (AMD EPYC).", "r²SCAN+rVV10 single point of a slab in our DFT code, 2 runs (50 to 106 atoms): 232 to 715 s each on 16 vCPUs (AMD EPYC).", "r²SCAN+rVV10 relaxation of a slab in our DFT code, 2 runs (50 to 56 atoms): 30 to 61 s each on 16 vCPUs (AMD EPYC).", "r²SCAN+rVV10 single point of a slab in our DFT code (56 atoms): 33 s on 16 vCPUs (AMD EPYC).", "r²SCAN+rVV10 single point of a slab in our DFT code, 2 runs (106 atoms): 197 to 224 s each on 16 vCPUs (AMD EPYC).", "r²SCAN+rVV10 single point of a slab in our DFT code, 2 runs (50 to 56 atoms): 71 to 91 s each on 8 vCPUs (AMD EPYC).", "potentials and band edges of a bulk crystal in our DFT code, in r²SCAN+rVV10, 2 runs (2 to 20 atoms): 7 to 10 s each on 16 vCPUs (AMD EPYC, Intel Xeon).", "r²SCAN+rVV10 relaxation of a slab in our DFT code (106 atoms): 110 s on 16 vCPUs (AMD EPYC).", "HSE06 band edges of Ba₃GeO, at listed points and over the zone, in our DFT code (20 atoms): 30 s on 16 vCPUs (AMD EPYC).", "HSE06 band edges of BaO, at listed points and over the zone, in our DFT code (2 atoms): 8 s on 16 vCPUs (AMD EPYC)."]}